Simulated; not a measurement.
{"material": "Immm CsO(011) on R-3m MgCN₂(01-12)", "family": "junctions of semiconductors and insulators", "design": {"substrate": "MgCN2", "film": "CsO", "fit": 1}, "method": "One abrupt interface between two stoichiometric slabs in vacuum, at 0 K, with the film strained to the substrate. Indices are on the axes of each space group's standard setting. Each crystal was relaxed beforehand in r²SCAN+rVV10 in VASP. The learned potential PET-MAD ranked its faces and endings, and with D3 chose the arrangement, and but for magnetic metals and some other magnets set the film's thinning and inner displacements and each slab's far face, which DFT holds as they are. r²SCAN+rVV10 in our DFT code (PAW, 480 eV, dipole correction) relaxed up to 6 Å on each side of the interface, and the same atoms of each slab alone, for up to three pairs of endings. The values are those of the pair with the highest work of separation less the cost of its two cuts, which is the potential's less what the bare slabs gain in DFT. Band edges are those of the unstrained bulk crystals in HSE06, plus any spin–orbit shift from r²SCAN in VASP, lined up by the atoms' potentials in each slab's middle, and followed to the interface along any field there.", "check_against_measurements": {"summary": "The valence offsets were compared with published measurements on 103 pairs, whatever face was measured, and the conduction offsets on 40, many of them derived from measured gaps. They were 0.91 and 0.93 eV off (root mean square). Half of the valence offsets were within 0.38 eV, but 19 missed by over 1 eV, and the worst by 3.9 eV. Sorted afterwards, those with a face that is said to be made neutral by a partly filled plane, or with a warning of a field, did no better than predicting no change, and those with a gap of over 6 eV were about 1.2 eV off. The work and the dipole are unchecked. About a fifth of the library was added after this comparison: most of its magnets, ordered alloys and semimetals, every crystal of over 24 atoms, and those with Pr, Nd or a noble gas.", "properties": {"valence offset": {"bar": "missed, with a mean error in a change of 0.92 eV, against a bar of 0.35 and 1.76 for predicting no change", "least_change_taken_as_resolved": "0.95 eV"}, "conduction offset": {"bar": "missed, with a mean error in a change of 0.70 eV, against a bar of 0.35 and 1.42 for predicting no change", "least_change_taken_as_resolved": "0.95 eV"}}}, "known_limit": "Our DFT code often warns that a k-mesh, which is shifted off Γ, lacks the crystal's symmetry. For 107 bulk crystals with that warning, the HSE06 gaps were within 0.1 eV of VASP's. Its effect on the slabs is untested.", "warnings": ["Nothing tests how far the two crystals would react in time, or whether this interface could be grown. Other faces, endings or oxygen contents can give very different values."], "substrate": {"formula": "MgCN2", "space_group": "R-3m", "lattice_lengths_A": [3.243, 3.243, 14.116], "face": "(01-12)", "cells_in_the_ending": 1, "outer_planes_before_relaxing": "N, MgC at 0.5 Å, N at 0.9 Å, N at 2.6 Å", "on_the_relaxed_bare_face": "each element's outermost atom lies at a depth of 0.0 Å for N, 0.3 Å for C and 0.5 Å for Mg", "hse06_gap_eV": 5.03, "r2scan_rvv10_gap_without_spin_orbit_coupling_eV": 4.21, "spin_orbit_coupling_included": false, "bare_ionisation_energy_eV": 6.16, "bare_electron_affinity_eV": 1.13}, "film": {"formula": "CsO", "space_group": "Immm", "lattice_lengths_A": [4.281, 6.384, 7.485], "face": "(011)", "cells_in_the_ending": 1, "outer_planes_before_relaxing": "Cs, O at 0.6 Å, O at 1.8 Å, Cs at 2.4 Å", "on_the_relaxed_bare_face": "each element's outermost atom lies at a depth of 0.0 Å for Cs and 0.7 Å for O", "note": "The lattice lengths are the unstrained crystal's, and the bare levels the strained film's.", "hse06_gap_eV": 3.23, "r2scan_rvv10_gap_without_spin_orbit_coupling_eV": 2.08, "spin_orbit_coupling_included": true, "bare_ionisation_energy_eV": 2.52, "bare_electron_affinity_eV": -0.7}, "fit": "3 cells of CsO(011) on 4 of MgCN₂(01-12), with [31-1] along [4-1-3-1], in 65.7 Å² and 160 atoms; the film is strained by +3.0% and +1.0% in the plane and −1.9% along its normal", "values": {"valence_offset_eV": 3.24, "conduction_offset_eV": 1.44, "work_of_separation_J_per_m2": 0.25, "shortest_distance_across_A": 3.31, "interface_dipole_eV": -0.39, "alignment": "staggered (type II), with the lower conduction edge in MgCN₂ and the higher valence edge in CsO"}, "standard_errors": {}, "definitions": {"valence_offset_eV": "The film's valence edge less the substrate's.", "conduction_offset_eV": "The film's conduction edge less the substrate's.", "work_of_separation_J_per_m2": "The energy to part the interface into two relaxed slabs, with the film still strained.", "shortest_distance_across_A": "The shortest distance between an atom of the substrate and one of the film.", "interface_dipole_eV": "How far joining raises the film's levels against the substrate's, from where a common vacuum level puts them."}, "search": ["the learned potential PET-MAD, with D3's dispersion, relaxed 32 placings, and has a work of separation of 0.49 J/m² for this one", "MgCN₂ ends, before relaxing and in one cell of its face, in N, MgC at 0.5 Å, N at 0.9 Å, N at 2.6 Å", "CsO ends, before relaxing and in one cell of its face, in Cs, O at 0.6 Å, O at 1.8 Å, Cs at 2.4 Å"], "other_endings": [], "bonding": "shortest distance across 3.31 Å (Cs–N, the film's atom first); contacts within 1.17 times their covalent radii and 0.7 Å of both atoms' shortest: Cs–N 6.1 per nm² at 3.31–3.56 Å, Cs–C 4.6 per nm² at 3.49–3.73 Å, Cs–Mg 1.5 per nm² at 4.12 Å", "structure": {"cell_A": [[6.486, 5.064, 0.0], [-6.486, 5.064, 0.0], [0.0, 0.0, 50.4]], "symbols": "N Mg C N N Mg C N N Mg C N N Mg C N N Mg C N N Mg C N N Mg C N N Mg C N N Mg C N N Mg C N N Mg C N N Mg C N N Mg C N N Mg C N N Mg C N N Mg C N N Mg C N N Mg C N N Mg C N N Mg C N N Mg C N N Mg C N N Mg C N N Mg C N N Mg C N N Mg C N N Mg C N N Mg C N Cs O O Cs Cs O O Cs Cs O O Cs Cs O O Cs Cs O O Cs Cs O O Cs Cs O O Cs Cs O O Cs Cs O O Cs Cs O O Cs Cs O O Cs Cs O O Cs", "substrate_atoms": 112, "positions_from_the_learned_potential_A": [[-1.62, 7.54, 7.02], [-0.0, 8.85, 7.46], [-1.62, 6.38, 7.34], [-1.62, 5.2, 7.71], [-0.0, 8.62, 9.59], [4.86, 4.95, 9.95], [-3.24, 7.47, 10.0], [-3.24, 6.33, 10.41], [4.86, 4.58, 12.13], [-3.24, 5.98, 12.59], [-1.62, 8.51, 12.59], [-1.62, 7.37, 13.04], [-0.0, 5.62, 14.74], [-1.62, 7.01, 15.2], [-0.0, 9.55, 15.2], [3.24, 3.34, 15.65], [-1.62, 6.66, 17.35], [3.24, 2.99, 17.81], [-1.62, 5.52, 17.81], [4.86, 4.38, 18.26], [-0.0, 7.71, 20.01], [4.86, 4.04, 20.4], [-3.24, 6.56, 20.42], [-3.24, 5.41, 20.83], [-1.63, 8.83, 22.74], [-3.24, 5.17, 22.92], [-1.63, 7.64, 23.08], [-1.62, 6.48, 23.44], [1.62, 2.48, 7.02], [3.24, 3.78, 7.46], [1.62, 1.31, 7.34], [-4.86, 5.2, 7.71], [3.24, 3.56, 9.59], [1.62, 4.95, 9.95], [-0.0, 2.41, 10.0], [-0.0, 1.26, 10.41], [1.62, 4.58, 12.13], [-0.0, 0.91, 12.59], [1.62, 3.44, 12.59], [1.62, 2.3, 13.04], [-3.24, 5.62, 14.74], [1.62, 1.95, 15.2], [3.24, 4.48, 15.2], [0.0, 3.34, 15.65], [1.62, 1.59, 17.35], [0.0, 2.99, 17.81], [-4.86, 5.52, 17.81], [1.62, 4.38, 18.26], [3.24, 2.64, 20.01], [1.62, 4.04, 20.4], [0.0, 1.5, 20.42], [-0.0, 0.35, 20.83], [1.63, 3.76, 22.74], [-0.0, 0.11, 22.92], [1.63, 2.58, 23.08], [1.62, 1.42, 23.43], [1.62, 7.54, 7.02], [-3.24, 3.78, 7.46], [1.62, 6.38, 7.34], [1.62, 5.2, 7.71], [-3.24, 3.56, 9.59], [-4.87, 4.95, 9.95], [-0.0, 7.47, 10.0], [-0.0, 6.33, 10.41], [-4.86, 4.58, 12.13], [-0.0, 5.98, 12.59], [1.62, 8.51, 12.59], [1.62, 7.37, 13.04], [3.24, 5.62, 14.74], [1.62, 7.01, 15.2], [-3.24, 4.48, 15.2], [0.0, 8.41, 15.65], [1.62, 6.66, 17.35], [0.0, 8.05, 17.81], [1.62, 5.52, 17.81], [-4.86, 4.38, 18.26], [-3.24, 2.65, 20.01], [-4.87, 4.04, 20.4], [-0.0, 6.56, 20.42], [0.0, 5.42, 20.83], [1.62, 8.82, 22.76], [0.01, 5.18, 22.93], [1.62, 7.64, 23.13], [1.62, 6.48, 23.5], [-1.62, 2.48, 7.02], [-0.0, 3.78, 7.46], [-1.62, 1.31, 7.34], [4.86, 5.2, 7.71], [-0.0, 3.56, 9.59], [-1.62, 4.95, 9.95], [3.24, 7.47, 10.0], [3.24, 6.33, 10.41], [-1.62, 4.58, 12.13], [3.24, 5.98, 12.59], [-1.62, 3.44, 12.59], [-1.62, 2.3, 13.04], [-0.0, 0.56, 14.74], [-1.62, 1.95, 15.2], [-0.0, 4.48, 15.2], [-3.24, 3.34, 15.65], [-1.62, 1.59, 17.35], [-3.24, 2.99, 17.81], [4.86, 5.52, 17.81], [-1.62, 4.38, 18.26], [0.0, 2.65, 20.01], [-1.62, 4.04, 20.4], [3.24, 6.57, 20.42], [3.24, 5.42, 20.83], [-1.61, 3.75, 22.76], [3.24, 5.18, 22.93], [-1.61, 2.58, 23.13], [-1.62, 1.42, 23.5], [3.27, 7.31, 43.38], [-3.21, 5.48, 42.7], [-1.05, 1.42, 41.58], [-1.05, 4.53, 40.98], [-1.04, 1.58, 38.55], [-1.03, 4.75, 37.96], [-1.04, 5.69, 36.79], [-3.2, 3.79, 36.2], [3.29, 5.85, 33.78], [-3.2, 3.95, 33.19], [-3.2, 4.89, 32.02], [-1.04, 2.99, 31.43], [-3.22, 5.11, 28.94], [-1.06, 3.15, 28.48], [-1.07, 4.11, 27.34], [3.27, 7.31, 26.52], [1.11, 2.24, 43.38], [1.11, 5.48, 42.7], [-3.22, 6.48, 41.58], [3.27, 4.53, 40.98], [-3.2, 6.65, 38.55], [3.29, 4.75, 37.96], [3.29, 5.69, 36.79], [1.12, 3.79, 36.2], [-5.36, 5.85, 33.78], [1.13, 3.95, 33.19], [1.12, 4.89, 32.02], [3.28, 2.99, 31.43], [1.08, 5.13, 28.97], [3.27, 3.19, 28.49], [3.27, 4.17, 27.37], [1.12, 2.35, 26.54], [-1.05, 7.31, 43.38], [5.43, 5.48, 42.7], [1.11, 6.48, 41.58], [-5.37, 4.53, 40.98], [1.12, 6.65, 38.55], [-5.36, 4.75, 37.96], [-5.36, 5.69, 36.79], [-1.04, 8.86, 36.2], [-1.04, 5.85, 33.78], [-1.03, 9.01, 33.19], [5.45, 4.89, 32.02], [1.12, 8.06, 31.43], [5.45, 5.13, 28.97], [1.11, 8.21, 28.49], [1.12, 9.16, 27.34], [-1.07, 7.4, 26.55]], "relaxed_positions_A": [[-1.62, 7.54, 7.02], [-0.0, 8.85, 7.46], [-1.62, 6.38, 7.34], [-1.62, 5.2, 7.71], [-0.0, 8.62, 9.59], [4.86, 4.95, 9.95], [-3.24, 7.47, 10.0], [-3.24, 6.33, 10.41], [4.86, 4.58, 12.13], [-3.24, 5.98, 12.59], [-1.62, 8.51, 12.59], [-1.62, 7.37, 13.04], [0.0, 5.62, 14.74], [-1.62, 7.01, 15.2], [0.0, 9.55, 15.2], [3.24, 3.34, 15.65], [-1.62, 6.66, 17.35], [3.24, 2.99, 17.81], [-1.62, 5.52, 17.81], [4.86, 4.38, 18.26], [-0.0, 7.71, 19.99], [4.86, 4.03, 20.45], [-3.24, 6.56, 20.4], [-3.24, 5.4, 20.81], [-1.62, 8.83, 22.71], [-3.24, 5.16, 22.94], [-1.63, 7.64, 23.04], [-1.63, 6.47, 23.37], [1.62, 2.48, 7.02], [3.24, 3.78, 7.46], [1.62, 1.31, 7.34], [-4.86, 5.2, 7.71], [3.24, 3.56, 9.59], [1.62, 4.95, 9.95], [-0.0, 2.41, 10.0], [-0.0, 1.26, 10.41], [1.62, 4.58, 12.13], [0.0, 0.91, 12.59], [1.62, 3.44, 12.59], [1.62, 2.3, 13.04], [-3.24, 5.62, 14.74], [1.62, 1.95, 15.2], [3.24, 4.48, 15.2], [0.0, 3.34, 15.65], [1.62, 1.59, 17.35], [0.0, 2.99, 17.81], [-4.86, 5.52, 17.81], [1.62, 4.38, 18.26], [3.24, 2.64, 20.0], [1.62, 4.03, 20.45], [0.0, 1.49, 20.41], [-0.0, 0.34, 20.83], [1.62, 3.76, 22.71], [0.01, 0.1, 22.96], [1.63, 2.57, 23.04], [1.63, 1.4, 23.36], [1.62, 7.54, 7.02], [-3.24, 3.78, 7.46], [1.62, 6.38, 7.34], [1.62, 5.2, 7.71], [-3.24, 3.56, 9.59], [-4.87, 4.95, 9.95], [-0.0, 7.47, 10.0], [-0.0, 6.33, 10.41], [-4.86, 4.58, 12.13], [0.0, 5.98, 12.59], [1.62, 8.51, 12.59], [1.62, 7.37, 13.04], [3.24, 5.62, 14.74], [1.62, 7.01, 15.2], [-3.24, 4.48, 15.2], [0.0, 8.41, 15.65], [1.62, 6.66, 17.35], [0.0, 8.05, 17.81], [1.62, 5.52, 17.81], [-4.86, 4.38, 18.26], [-3.24, 2.64, 19.99], [-4.87, 4.02, 20.44], [-0.0, 6.56, 20.41], [0.0, 5.41, 20.83], [1.62, 8.81, 22.69], [-0.01, 5.16, 22.96], [1.62, 7.63, 23.08], [1.61, 6.47, 23.44], [-1.62, 2.48, 7.02], [-0.0, 3.78, 7.46], [-1.62, 1.31, 7.34], [4.86, 5.2, 7.71], [-0.0, 3.56, 9.59], [-1.62, 4.95, 9.95], [3.24, 7.47, 10.0], [3.24, 6.33, 10.41], [-1.62, 4.58, 12.13], [3.24, 5.98, 12.59], [-1.62, 3.44, 12.59], [-1.62, 2.3, 13.04], [0.0, 0.56, 14.74], [-1.62, 1.95, 15.2], [0.0, 4.48, 15.2], [-3.24, 3.34, 15.65], [-1.62, 1.59, 17.35], [-3.24, 2.99, 17.81], [4.86, 5.52, 17.81], [-1.62, 4.38, 18.26], [0.0, 2.64, 19.99], [-1.62, 4.02, 20.44], [3.24, 6.56, 20.42], [3.24, 5.41, 20.85], [-1.62, 3.74, 22.69], [3.24, 5.16, 22.99], [-1.62, 2.57, 23.08], [-1.61, 1.41, 23.44], [3.26, 7.4, 43.15], [-3.22, 5.56, 42.47], [-1.06, 1.51, 41.35], [-1.06, 4.62, 40.75], [-1.05, 1.67, 38.32], [-1.04, 4.83, 37.73], [-1.05, 5.78, 36.56], [-3.21, 3.88, 35.97], [3.28, 5.93, 33.55], [-3.21, 4.03, 32.97], [-3.21, 4.98, 31.79], [-1.05, 3.08, 31.2], [-3.22, 5.21, 28.8], [-1.06, 3.29, 28.18], [-1.06, 4.3, 27.08], [3.27, 7.42, 26.44], [1.1, 2.33, 43.15], [1.1, 5.56, 42.47], [-3.23, 6.57, 41.35], [3.26, 4.62, 40.75], [-3.21, 6.73, 38.32], [3.28, 4.83, 37.73], [3.28, 5.78, 36.56], [1.11, 3.88, 35.97], [-5.37, 5.93, 33.55], [1.12, 4.03, 32.97], [1.12, 4.98, 31.79], [3.27, 3.08, 31.2], [1.11, 5.22, 28.8], [3.27, 3.3, 28.17], [3.27, 4.31, 27.07], [1.1, 2.37, 26.49], [-1.06, 7.4, 43.15], [5.42, 5.56, 42.47], [1.1, 6.57, 41.35], [-5.38, 4.62, 40.75], [1.11, 6.73, 38.32], [-5.37, 4.83, 37.73], [-5.37, 5.78, 36.56], [-1.05, 8.94, 35.97], [-1.05, 5.93, 33.55], [-1.04, 9.1, 32.97], [5.44, 4.98, 31.79], [1.11, 8.14, 31.2], [5.44, 5.22, 28.8], [1.12, 8.35, 28.18], [1.11, 9.36, 27.08], [-1.05, 7.43, 26.48]], "largest_force_eV_per_A": 0.056}, "run_times": ["structure search with the learned potential PET-MAD and D3 (160 atoms): 695 s on 16 vCPUs (AMD EPYC).", "r²SCAN+rVV10 potentials and edges of a bulk crystal in our DFT code, 2 runs (4 atoms): 4 to 12 s each on 16 vCPUs (AMD EPYC).", "HSE06 band edges of a bulk crystal in our DFT code, 2 runs (4 atoms): 6 to 8 s each on 16 vCPUs (AMD EPYC).", "r²SCAN+rVV10 relaxation of a slab in our DFT code, 3 runs (48 to 160 atoms): 47 to 404 s each on 16 vCPUs (AMD EPYC, Intel Xeon).", "r²SCAN+rVV10 single point of a slab in our DFT code, 3 runs (48 to 160 atoms): 50 to 229 s each on 16 vCPUs (AMD EPYC)."]}